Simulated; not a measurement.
{"material": "P-3m1 Ta₂C(0001) on C2/m MnPS₃(001)", "family": "metals on semiconductors and insulators", "design": {"substrate": "MnPS3", "film": "Ta2C", "fit": 1}, "method": "One abrupt interface between two stoichiometric slabs in vacuum, at 0 K, with the film strained to the substrate. Indices are on the axes of each space group's standard setting. Each crystal was relaxed beforehand in r²SCAN+rVV10 in VASP. The learned potential PET-MAD ranked its faces and endings, and with D3 chose the arrangement, and but for magnetic metals and some other magnets set the film's thinning and inner displacements and each slab's far face, which DFT holds as they are. r²SCAN+rVV10 in our DFT code (PAW, 480 eV, dipole correction) relaxed up to 6 Å on each side of the interface, and the same atoms of each slab alone, for up to three pairs of endings. The values are those of the pair with the highest work of separation less the cost of its two cuts, which is the potential's less what the bare slabs gain in DFT. Band edges are those of the unstrained bulk crystals in HSE06, plus any spin–orbit shift from r²SCAN in VASP, lined up by the atoms' potentials in each slab's middle, and followed to the interface along any field there.", "check_against_measurements": {"summary": "The barriers were compared with published measurements on 249 pairs, whatever face was measured and with a pair's two barriers related by its measured gap, and were 0.45 eV off for electrons and 0.53 for holes (root mean square), with the largest misses on wide gaps. Their differences between two substrates under one metal beat predicting none, though for electrons only narrowly without the gaps of over 5 eV, but those between two metals on one substrate didn't: they were 0.44 eV off against 0.38, though 70% of those measured at 0.2 eV or more had the right sign. The works were compared with those of 62 pairs, mostly from liquid drops on ceramics or glass and then raised by 28% (the median by which the solid metals' calculated surface energies exceed their liquids' measured surface tensions), and were 0.76 J/m² too high on average, most of all on nitrides, SiC and diamond, and their differences were worse than predicting none (1.04 against 0.54 J/m²). The dipole is unchecked. Where two metals' barriers were calculated to differ by 0.65 eV or more, the measured difference was typically a third of that, so a ranking of metals is the calculation's, and may not hold in real contacts. The 25 electron barriers that were calculated at 0.6 eV or less, with 1.5 eV or more for holes, were 0.5 eV too low on average. About a fifth of the library was added after this comparison: most of its magnets, ordered alloys and semimetals, every crystal of over 24 atoms, and those with Pr, Nd or a noble gas. Eleven electron barriers with those metals, seven of them Cr's, were then 0.77 eV off, or 0.43 without Cr on BN, which was 2.2 eV too low. Three more were stopped unfinished.", "properties": {"electron barrier": {"bar": "missed, with an error in a change of substrate of 0.63 eV, against a bar of 0.40 and 1.31 for predicting no change", "least_change_taken_as_resolved": "0.65 eV"}, "hole barrier": {"bar": "missed, with an error in a change of substrate of 0.80 eV, against a bar of 0.40 and 1.71 for predicting no change", "least_change_taken_as_resolved": "0.8 eV"}}, "failed": {"a barrier's change between two metals on one substrate": "an error of 0.44 eV, against a bar of 0.40 and 0.38 for predicting no change", "work of separation": "an error in a change of 1.04 J/m², against a bar of 0.45 and 0.54 for predicting no change"}}, "known_limit": "Against measurements of liquid metals on crystals with a gap, this method's works of separation did worse than predicting no change. They are those of ideal, clean faces, and can be many times the measured ones, above all on diamond, SiC and nitrides.", "warnings": ["HSE06 can miss a magnet's gap by over 1 eV. It makes those of iron(III)'s and chromium(III)'s oxides too wide, and those of manganese(II)'s compounds too narrow.", "Nothing tests how far the two crystals would react in time, or whether this interface could be grown. Other faces, endings or oxygen contents can give very different values."], "caution": "Some of these results are doubtful; see the notes after them.", "substrate": {"formula": "MnPS3", "space_group": "C2/m", "lattice_lengths_A": [6.027, 10.438, 6.794], "face": "(001)", "cells_in_the_ending": 1, "outer_planes_before_relaxing": "S₃, P at 0.5 Å, Mn₂ at 1.6 Å, P at 2.7 Å", "on_the_relaxed_bare_face": "each element's outermost atom lies at a depth of 0.0 Å for S, 0.5 Å for P and 1.6 Å for Mn", "space_group_note": "The group is that without the spins. The cell was relaxed in a magnetic order of lower symmetry.", "hse06_gap_eV": 2.99, "r2scan_rvv10_gap_without_spin_orbit_coupling_eV": 1.91, "spin_orbit_coupling_included": false, "bare_ionisation_energy_eV": 6.69, "bare_electron_affinity_eV": 3.7}, "film": {"formula": "Ta2C", "space_group": "P-3m1", "lattice_lengths_A": [3.103, 3.103, 4.935], "face": "(0001)", "cells_in_the_ending": 1, "outer_planes_before_relaxing": "Ta, C at 1.3 Å, Ta at 2.5 Å", "on_the_relaxed_bare_face": "each element's outermost atom lies at a depth of 0.0 Å for Ta and 1.3 Å for C", "note": "The lattice lengths are the unstrained crystal's, and the bare levels the strained film's.", "bare_work_function_eV": 5.08}, "fit": "4 cells of Ta₂C(0001) on 1 of MnPS₃(001), with [2-1-10] along [1-10], in 31.5 Å² and 66 atoms; the film is strained by −2.9% and −2.9% in the plane and +2.1% along its normal", "values": {"electron_barrier_eV": 1.77, "hole_barrier_eV": 1.21, "work_of_separation_J_per_m2": 2.78, "shortest_distance_across_A": 2.36, "interface_dipole_eV": -0.4}, "standard_errors": {}, "definitions": {"electron_barrier_eV": "The substrate's conduction edge less the Fermi level.", "hole_barrier_eV": "The Fermi level less the substrate's valence edge.", "work_of_separation_J_per_m2": "The energy to part the interface into two relaxed slabs, with the film still strained.", "shortest_distance_across_A": "The shortest distance between an atom of the substrate and one of the film.", "interface_dipole_eV": "How far joining raises the film's levels against the substrate's, from where a common vacuum level puts them."}, "search": ["the learned potential PET-MAD, with D3's dispersion, relaxed 32 placings, and has a work of separation of 1.47 J/m² for this one", "MnPS₃ ends, before relaxing and in one cell of its face, in S₃, P at 0.5 Å, Mn₂ at 1.6 Å, P at 2.7 Å", "Ta₂C ends, before relaxing and in one cell of its face, in Ta, C at 1.3 Å, Ta at 2.5 Å", "the potential has no spin, and was given Mg in place of Mn", "in the search, magnetic MnPS₃ kept its bulk's structure throughout"], "other_endings": [], "bonding": "shortest distance across 2.36 Å (Ta–S, the film's atom first); contacts within 1.17 times their covalent radii and 0.7 Å of both atoms' shortest: Ta–S 22.3 per nm² at 2.36–2.58 Å, Ta–P 9.5 per nm² at 2.61–2.77 Å", "magnetism": ["bulk MnPS₃ is antiferromagnetic, with 4.4 µB on Mn, which came lowest from 10 collinear starts in VASP's r²SCAN before it was relaxed, though another nearly ties with it; longer and non-collinear orders weren't tried, and the real crystal's may differ", "in our DFT code's spheres, which differ from VASP's, its magnetic atoms nearest the interface have 4.1 to 4.2 µB on Mn, against 4.3 µB on Mn at the bare face; inside the slab they have 4.3 µB on Mn", "MnPS₃'s cells are counted as magnetic ones, and its slab's moments needn't cancel", "with spins started as in the bulk, the joined cell has −1.6 µB, and its parts 0.0"], "moments_of_the_structures_atoms_bohr_magnetons": [0.0, -0.0, 0.0, 0.0, 4.33, -4.33, -0.0, -0.0, 0.0, -0.0, -0.0, 0.0, -0.0, -0.0, 4.33, -4.33, -0.0, 0.0, 0.0, -0.0, 0.01, -0.0, -0.0, 0.0, 4.08, -4.15, -0.01, 0.0, -0.01, 0.0, -0.1, 0.0, 0.01, -0.0, 0.0, -0.0, 0.0, 0.0, -0.01, -0.1, 0.0, 0.01, -0.0, 0.0, -0.0, -0.0, -0.0, -0.01, -0.1, 0.0, 0.01, -0.0, -0.0, 0.0, 0.0, -0.0, 0.0, -0.1, 0.0, 0.01, -0.0, 0.0, -0.0, -0.0, -0.0, -0.01], "structure": {"cell_A": [[3.014, -5.219, 0.0], [6.027, 0.0, 0.0], [0.0, 0.0, 44.8]], "symbols": "S S S P Mn Mn P S S S S S S P Mn Mn P S S S S S S P Mn Mn P S S S Ta C Ta Ta C Ta Ta C Ta Ta C Ta Ta C Ta Ta C Ta Ta C Ta Ta C Ta Ta C Ta Ta C Ta Ta C Ta Ta C Ta", "substrate_atoms": 30, "positions_from_the_learned_potential_A": [[6.05, -1.7, 6.81], [3.03, -3.52, 6.81], [3.11, 0.0, 6.81], [5.07, 0.0, 7.33], [2.05, -1.74, 8.42], [5.07, -3.48, 8.42], [5.06, -0.0, 9.52], [1.0, -0.0, 10.03], [7.1, -3.52, 10.04], [4.09, -1.7, 10.04], [2.01, -1.7, 13.3], [5.02, -3.52, 13.3], [5.1, 0.0, 13.31], [1.03, 0.0, 13.82], [4.04, -1.74, 14.92], [7.05, -3.48, 14.92], [1.02, -0.0, 16.02], [2.98, -0.0, 16.53], [3.06, -3.52, 16.54], [6.07, -1.7, 16.54], [3.99, -1.7, 19.8], [7.01, -3.52, 19.8], [1.06, 0.0, 19.81], [3.02, 0.0, 20.32], [6.03, -1.74, 21.42], [3.01, -3.48, 21.42], [3.01, -0.0, 22.51], [4.97, -0.0, 23.03], [5.05, -3.52, 23.03], [2.03, -1.7, 23.03], [3.19, -4.37, 37.99], [4.69, -3.5, 36.69], [1.68, -0.02, 35.4], [3.19, -4.37, 32.95], [4.69, -3.5, 31.66], [1.68, -0.03, 30.37], [3.19, -4.37, 27.91], [4.68, -3.5, 26.62], [1.7, -0.03, 25.31], [1.68, -1.76, 37.99], [3.19, -0.89, 36.69], [3.19, -2.63, 35.4], [1.68, -1.76, 32.95], [3.18, -0.89, 31.66], [3.18, -2.64, 30.37], [1.68, -1.76, 27.95], [3.18, -0.89, 26.65], [3.14, -2.58, 25.37], [6.2, -4.37, 37.99], [7.71, -3.5, 36.69], [4.69, -0.02, 35.4], [6.2, -4.37, 32.95], [7.7, -3.5, 31.66], [4.69, -0.03, 30.37], [6.19, -4.37, 27.92], [7.7, -3.49, 26.65], [4.73, -0.02, 25.41], [4.69, -1.76, 37.99], [6.2, -0.89, 36.69], [6.2, -2.63, 35.4], [4.69, -1.76, 32.95], [6.2, -0.89, 31.66], [6.2, -2.64, 30.37], [4.69, -1.77, 27.92], [6.22, -0.91, 26.64], [6.17, -2.66, 25.38]], "relaxed_positions_A": [[6.05, -1.7, 6.81], [3.03, -3.52, 6.81], [3.11, 0.0, 6.81], [5.07, 0.0, 7.33], [2.05, -1.74, 8.42], [5.07, -3.48, 8.42], [5.06, 0.0, 9.52], [1.0, 0.0, 10.03], [7.1, -3.52, 10.04], [4.09, -1.7, 10.04], [2.01, -1.7, 13.3], [5.02, -3.52, 13.3], [5.1, 0.0, 13.31], [1.03, 0.0, 13.82], [4.04, -1.74, 14.92], [7.05, -3.48, 14.92], [1.02, 0.0, 16.02], [2.98, 0.0, 16.53], [3.06, -3.52, 16.54], [6.07, -1.7, 16.54], [3.88, -1.36, 19.8], [6.97, -3.27, 19.85], [1.07, 0.35, 19.75], [2.94, 0.3, 20.72], [5.98, -1.4, 20.97], [3.0, -3.17, 21.18], [3.43, -0.89, 23.15], [5.32, 0.15, 22.82], [4.77, -3.53, 23.48], [1.46, -2.04, 23.48], [3.21, -4.44, 37.88], [4.72, -3.57, 36.58], [1.71, -0.09, 35.29], [3.21, -4.45, 32.84], [4.72, -3.58, 31.55], [1.7, -0.1, 30.27], [3.21, -4.45, 27.8], [4.71, -3.59, 26.57], [1.75, -0.1, 25.16], [1.71, -1.83, 37.88], [3.21, -0.96, 36.58], [3.21, -2.7, 35.29], [1.71, -1.84, 32.84], [3.21, -0.97, 31.55], [3.21, -2.71, 30.27], [1.7, -1.84, 27.81], [3.23, -0.96, 26.53], [3.24, -2.71, 25.23], [6.23, -4.44, 37.88], [7.73, -3.57, 36.58], [4.72, -0.09, 35.29], [6.23, -4.45, 32.84], [7.73, -3.58, 31.55], [4.72, -0.1, 30.27], [6.22, -4.46, 27.81], [7.73, -3.59, 26.54], [4.74, -0.1, 25.26], [4.72, -1.83, 37.88], [6.23, -0.96, 36.58], [6.23, -2.7, 35.29], [4.72, -1.84, 32.84], [6.22, -0.97, 31.55], [6.22, -2.71, 30.27], [4.71, -1.84, 27.82], [6.22, -0.96, 26.54], [6.21, -2.72, 25.34]], "largest_force_eV_per_A": 0.07}, "notes_on_the_results": {"warnings": ["The crystals have begun to react or mix, and the values include that. These atoms have lost at least half of their shortest bonds to their own crystal, and are bonded to the other: 1 P of MnPS₃ (from S to Ta) and 1 S of MnPS₃ (from P to Ta)."]}, "run_times": ["structure search with the learned potential PET-MAD and D3 (66 atoms): 116 s on 16 vCPUs (AMD EPYC).", "r²SCAN+rVV10 potentials and edges of a bulk crystal in our DFT code (10 atoms): 22 s on 16 vCPUs (AMD EPYC).", "HSE06 band edges of a bulk crystal in our DFT code (10 atoms): 52 s on 16 vCPUs (AMD EPYC).", "r²SCAN+rVV10 relaxation of a slab in our DFT code, 3 runs (30 to 66 atoms): 35 to 793 s each on 16 vCPUs (AMD EPYC).", "r²SCAN+rVV10 single point of a slab in our DFT code, 3 runs (30 to 66 atoms): 45 to 562 s each on 16 vCPUs (AMD EPYC, Intel Xeon)."]}